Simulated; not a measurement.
{"series": "Local modes of Pt_Si–H_i in silicon, by charge", "what_changes": "the charge", "about": "These values are gathered from the members' own records, and the series may have further members that aren't given here. A pair of members is compared in the methods that have both. The methods disagree on it if two put it in opposite orders, each by more than any stated margin, and it's otherwise too close to tell if one is within that margin. Signs are counted likewise. A percentage is null where the mean size is within the margin. Agreement between methods doesn't show that they're right.", "quantities": [{"quantity": "the harmonic wavenumber of the highest local vibrational mode of the defect's light atoms and their neighbours, in cm⁻¹", "methods_and_checks": ["Plane-wave PAW DFT in VASP, by finite displacements, in cells of 64 to 224 sites. Each method relaxes the defect itself, on one fixed lattice. A mode counts as local only outside the host's phonon bands, so a defect with none may still vibrate faster than one whose mode lies in a gap between them. Another method's value is for the mode that is highest in r²SCAN, though it may not be that method's own highest. It's r²SCAN's value times their ratio, which may be from a smaller cell or fewer k-points. A small v is a vacancy. For modes of H, r²SCAN passed a check against 43 measured lines, mostly stretches, in Si, Ge, III–V and II–VI compounds and oxides. Taking the anharmonic fundamental where one is given, it was 3.3% off on average and 12% at worst, and its changes between defects in one host were 15% off, with the right sign in all 61 that were over 3%. Ten of those stretches have only a harmonic value, which was 5% too high on average. With the same anharmonic shifts, HSE06 was about 4% off (mostly too high), PBEsol 6% (mostly too low) and RPBE 3%."], "members": [{"member": "-1", "note": "In r²SCAN it lies 287% above the host's phonon bands. The light atom with the largest share is H (100%), which is nearest to Pt at 1.61 Å. Its spin is undecided.", "r²SCAN": 2011.0, "HSE06": 2020.0, "PBEsol": 1878.0, "RPBE": 1882.0}, {"member": "0", "note": "In r²SCAN it lies 283% above the host's phonon bands. The light atom with the largest share is H (100%), which is nearest to Pt at 1.61 Å.", "r²SCAN": 1990.0, "HSE06": 1994.0, "PBEsol": 1872.0, "RPBE": 1874.0}, {"member": "+1", "note": "In r²SCAN it lies 241% above the host's phonon bands. The light atom with the largest share is H (100%), which is nearest to Pt at 1.68 Å and Si at 1.77 Å. Its form may be metastable in r²SCAN. It's sensitive to the cell's size.", "r²SCAN": 1769.0}]}]}